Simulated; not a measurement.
{"series": "Ordered monolayers: R = butyl; bare Cu(111); 5.21 molecules per nm²", "what_changes": "the head", "about": "These values are gathered from the members' own records, and the series may have further members that aren't given here. A pair of members is compared in the methods that have both. The methods disagree on it if two put it in opposite orders, each by more than any stated margin, and it's otherwise too close to tell if one is within that margin. Signs are counted likewise. A percentage is null where the mean size is within the margin. Agreement between methods doesn't show that they're right.", "quantities": [{"quantity": "the energy of the equation, per molecule, in eV", "methods_and_checks": ["Plane-wave PAW DFT in VASP 6.6.1, at 0 K with no vibrations. rev-vdW-DF2 relaxed the structures, and r²SCAN+rVV10, optB88-vdW and BEEF-vdW are single points on those. These calculations missed our marks against measured monolayers, as their changes of work function are off by 69 to 87%, mostly too negative, and their energies are unchecked. A second, harder search of 55 random layers found a packing over 0.1 eV lower for 3 of them, by up to 0.3 eV (16%). It moved their changes of work function, which depend strongly on the packing, by about 0.14 eV (12%) on average, and by up to 1.6 eV."], "members": [{"member": "R–COOH → RCOO* + ½ H₂", "rev-vdW-DF2": -0.85, "r²SCAN+rVV10": -1.07, "optB88-vdW": -1.1, "BEEF-vdW": -0.54}, {"member": "R–C≡CH → RCC* + ½ H₂", "rev-vdW-DF2": -0.92, "r²SCAN+rVV10": -1.2, "optB88-vdW": -0.99, "BEEF-vdW": -0.45}, {"member": "R–NH₂ → RNH₂*", "note": "Not every molecule has a bond to the face, going by distances.", "rev-vdW-DF2": -0.85, "r²SCAN+rVV10": -0.93, "optB88-vdW": -1.01, "BEEF-vdW": -0.57}, {"member": "R–OH → RO* + ½ H₂", "rev-vdW-DF2": -0.42, "r²SCAN+rVV10": -0.61, "optB88-vdW": -0.6, "BEEF-vdW": -0.07}, {"member": "R–PO(OH)₂ → RPO₃* + H₂", "note": "This layer is overcrowded: in rev-vdW-DF2 that of 4.55 per nm², at -0.87 eV a molecule, is lower even per area. The molecules have pulled 1 Cu a cell out of the face, so they may go on to etch it.", "rev-vdW-DF2": -0.68, "r²SCAN+rVV10": -1.04, "optB88-vdW": -1.04, "BEEF-vdW": -0.09}, {"member": "R–PO(OH)₂ → RPO₃H* + ½ H₂", "rev-vdW-DF2": -1.55, "r²SCAN+rVV10": -1.86, "optB88-vdW": -1.83, "BEEF-vdW": -0.94}, {"member": "R–SH → RS* + ½ H₂", "rev-vdW-DF2": -1.36, "r²SCAN+rVV10": -1.59, "optB88-vdW": -1.47, "BEEF-vdW": -0.87}, {"member": "R–SO₃H → RSO₃* + ½ H₂", "rev-vdW-DF2": -1.15, "r²SCAN+rVV10": -1.48, "optB88-vdW": -1.44, "BEEF-vdW": -0.66}], "agreement": {"margin": 0.1, "all methods": {"on_each_member's_sign": {"agree": 6, "disagree": 0, "too_close_to_tell": 2}, "on_each_pair's_order": {"agree": 18, "disagree": 3, "too_close_to_tell": 7}}, "r²SCAN+rVV10 against rev-vdW-DF2": {"on_each_member's_sign": {"agree": 8, "disagree": 0}, "on_each_pair's_order": {"agree": 23, "disagree": 1, "too_close_to_tell": 4}, "mean_difference": -0.25, "mean_absolute_difference_as_percent_of_the_mean_size": 25.7, "mean_absolute_difference_in_changes_between_members_as_percent_of_their_mean_size": 24.3}, "optB88-vdW against rev-vdW-DF2": {"on_each_member's_sign": {"agree": 8, "disagree": 0}, "on_each_pair's_order": {"agree": 21, "disagree": 0, "too_close_to_tell": 7}, "mean_difference": -0.212, "mean_absolute_difference_as_percent_of_the_mean_size": 21.9, "mean_absolute_difference_in_changes_between_members_as_percent_of_their_mean_size": 27.4}, "BEEF-vdW against rev-vdW-DF2": {"on_each_member's_sign": {"agree": 6, "disagree": 0, "too_close_to_tell": 2}, "on_each_pair's_order": {"agree": 22, "disagree": 0, "too_close_to_tell": 6}, "mean_difference": 0.449, "mean_absolute_difference_as_percent_of_the_mean_size": 46.1, "mean_absolute_difference_in_changes_between_members_as_percent_of_their_mean_size": 33.8}}}, {"quantity": "the change of work function, in eV", "methods_and_checks": ["Plane-wave PAW DFT in VASP 6.6.1, at 0 K with no vibrations. rev-vdW-DF2 relaxed the structures, and r²SCAN+rVV10, optB88-vdW and BEEF-vdW are single points on those. These calculations missed our marks against measured monolayers, as their changes of work function are off by 69 to 87%, mostly too negative, and their energies are unchecked. A second, harder search of 55 random layers found a packing over 0.1 eV lower for 3 of them, by up to 0.3 eV (16%). It moved their changes of work function, which depend strongly on the packing, by about 0.14 eV (12%) on average, and by up to 1.6 eV."], "members": [{"member": "R–COOH → RCOO* + ½ H₂", "rev-vdW-DF2": -1.06, "r²SCAN+rVV10": -1.11, "optB88-vdW": -0.99, "BEEF-vdW": -0.87}, {"member": "R–C≡CH → RCC* + ½ H₂", "rev-vdW-DF2": -2.02, "r²SCAN+rVV10": -2.1, "optB88-vdW": -1.97, "BEEF-vdW": -1.87}, {"member": "R–NH₂ → RNH₂*", "note": "Not every molecule has a bond to the face, going by distances.", "rev-vdW-DF2": -2.09, "r²SCAN+rVV10": -2.15, "optB88-vdW": -2.04, "BEEF-vdW": -2.0}, {"member": "R–OH → RO* + ½ H₂", "rev-vdW-DF2": -1.6, "r²SCAN+rVV10": -1.63, "optB88-vdW": -1.52, "BEEF-vdW": -1.44}, {"member": "R–PO(OH)₂ → RPO₃* + H₂", "note": "This layer is overcrowded: in rev-vdW-DF2 that of 4.55 per nm², at -0.87 eV a molecule, is lower even per area. The molecules have pulled 1 Cu a cell out of the face, so they may go on to etch it.", "rev-vdW-DF2": -0.55, "r²SCAN+rVV10": -0.56, "optB88-vdW": -0.46, "BEEF-vdW": -0.32}, {"member": "R–PO(OH)₂ → RPO₃H* + ½ H₂", "rev-vdW-DF2": -1.1, "r²SCAN+rVV10": -1.14, "optB88-vdW": -1.03, "BEEF-vdW": -0.93}, {"member": "R–SH → RS* + ½ H₂", "rev-vdW-DF2": -1.46, "r²SCAN+rVV10": -1.5, "optB88-vdW": -1.4, "BEEF-vdW": -1.28}, {"member": "R–SO₃H → RSO₃* + ½ H₂", "rev-vdW-DF2": -0.53, "r²SCAN+rVV10": -0.55, "optB88-vdW": -0.47, "BEEF-vdW": -0.34}], "agreement": {"margin": 0.3, "all methods": {"on_each_member's_sign": {"agree": 8, "disagree": 0}, "on_each_pair's_order": {"agree": 24, "disagree": 0, "too_close_to_tell": 4}}, "r²SCAN+rVV10 against rev-vdW-DF2": {"on_each_member's_sign": {"agree": 8, "disagree": 0}, "on_each_pair's_order": {"agree": 24, "disagree": 0, "too_close_to_tell": 4}, "mean_difference": -0.0412, "mean_absolute_difference_as_percent_of_the_mean_size": 3.2, "mean_absolute_difference_in_changes_between_members_as_percent_of_their_mean_size": 3.7}, "optB88-vdW against rev-vdW-DF2": {"on_each_member's_sign": {"agree": 8, "disagree": 0}, "on_each_pair's_order": {"agree": 24, "disagree": 0, "too_close_to_tell": 4}, "mean_difference": 0.0663, "mean_absolute_difference_as_percent_of_the_mean_size": 5.1, "mean_absolute_difference_in_changes_between_members_as_percent_of_their_mean_size": 2.3}, "BEEF-vdW against rev-vdW-DF2": {"on_each_member's_sign": {"agree": 8, "disagree": 0}, "on_each_pair's_order": {"agree": 24, "disagree": 0, "too_close_to_tell": 4}, "mean_difference": 0.17, "mean_absolute_difference_as_percent_of_the_mean_size": 13.1, "mean_absolute_difference_in_changes_between_members_as_percent_of_their_mean_size": 6.3}}}]}